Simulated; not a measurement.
{"material": "Cmcm HfTe₅(010) on P2₁/m Zn₃Mo₂O₉(001)", "family": "metals on semiconductors and insulators", "design": {"substrate": "Zn3Mo2O9", "film": "HfTe5", "fit": 1}, "method": "One abrupt interface between two stoichiometric slabs in vacuum, at 0 K, with the film strained to the substrate. Indices are on the axes of each space group's standard setting. Each crystal was relaxed beforehand in r²SCAN+rVV10 in VASP. The learned potential PET-MAD ranked its faces and endings, and with D3 chose the arrangement, and but for magnetic metals and some other magnets set the film's thinning and inner displacements and each slab's far face, which DFT holds as they are. r²SCAN+rVV10 in our DFT code (PAW, 480 eV, dipole correction) relaxed up to 6 Å on each side of the interface, and the same atoms of each slab alone, for up to three pairs of endings. The values are those of the pair with the highest work of separation less the cost of its two cuts, which is the potential's less what the bare slabs gain in DFT. Band edges are those of the unstrained bulk crystals in HSE06, plus any spin–orbit shift from r²SCAN in VASP, lined up by the atoms' potentials in each slab's middle, and followed to the interface along any field there.", "check_against_measurements": {"summary": "The barriers were compared with published measurements on 249 pairs, whatever face was measured and with a pair's two barriers related by its measured gap, and were 0.45 eV off for electrons and 0.53 for holes (root mean square), with the largest misses on wide gaps. Their differences between two substrates under one metal beat predicting none, though for electrons only narrowly without the gaps of over 5 eV, but those between two metals on one substrate didn't: they were 0.44 eV off against 0.38, though 70% of those measured at 0.2 eV or more had the right sign. The works were compared with those of 62 pairs, mostly from liquid drops on ceramics or glass and then raised by 28% (the median by which the solid metals' calculated surface energies exceed their liquids' measured surface tensions), and were 0.76 J/m² too high on average, most of all on nitrides, SiC and diamond, and their differences were worse than predicting none (1.04 against 0.54 J/m²). The dipole is unchecked. Where two metals' barriers were calculated to differ by 0.65 eV or more, the measured difference was typically a third of that, so a ranking of metals is the calculation's, and may not hold in real contacts. The 25 electron barriers that were calculated at 0.6 eV or less, with 1.5 eV or more for holes, were 0.5 eV too low on average. About a fifth of the library was added after this comparison: most of its magnets, ordered alloys and semimetals, every crystal of over 24 atoms, and those with Pr, Nd or a noble gas. Eleven electron barriers with those metals, seven of them Cr's, were then 0.77 eV off, or 0.43 without Cr on BN, which was 2.2 eV too low. Three more were stopped unfinished.", "properties": {"electron barrier": {"bar": "missed, with an error in a change of substrate of 0.63 eV, against a bar of 0.40 and 1.31 for predicting no change", "least_change_taken_as_resolved": "0.65 eV"}, "hole barrier": {"bar": "missed, with an error in a change of substrate of 0.80 eV, against a bar of 0.40 and 1.71 for predicting no change", "least_change_taken_as_resolved": "0.8 eV"}}, "failed": {"a barrier's change between two metals on one substrate": "an error of 0.44 eV, against a bar of 0.40 and 0.38 for predicting no change", "work of separation": "an error in a change of 1.04 J/m², against a bar of 0.45 and 0.54 for predicting no change"}}, "known_limit": "Against measurements of liquid metals on crystals with a gap, this method's works of separation did worse than predicting no change. They are those of ideal, clean faces, and can be many times the measured ones, above all on diamond, SiC and nitrides.", "warnings": ["Only those faces of Zn₃Mo₂O₉ that have small cells were tried, so it may have one of lower energy.", "Nothing tests how far the two crystals would react in time, or whether this interface could be grown. Other faces, endings or oxygen contents can give very different values."], "caution": "Some of these results are doubtful; see the notes after them.", "substrate": {"formula": "Zn3Mo2O9", "space_group": "P2_1/m", "lattice_lengths_A": [7.721, 7.091, 8.348], "face": "(001)", "cells_in_the_ending": 1, "outer_planes_before_relaxing": "Zn₂O₂, O at 1.2 Å, Zn₂O₄ at 1.6 Å, Mo₂O at 2.1 Å", "on_the_relaxed_bare_face": "each element's outermost atom lies at a depth of 0.0 Å for O, 0.2 Å for Zn and 2.1 Å for Mo", "hse06_gap_eV": 4.4, "r2scan_rvv10_gap_without_spin_orbit_coupling_eV": 3.17, "spin_orbit_coupling_included": true, "bare_ionisation_energy_eV": 7.3, "bare_electron_affinity_eV": 2.9}, "film": {"formula": "HfTe5", "space_group": "Cmcm", "lattice_lengths_A": [3.994, 14.745, 13.71], "face": "(010)", "cells_in_the_ending": 1, "outer_planes_before_relaxing": "Te₂, HfTe at 1.5 Å, Te₂ at 2.1 Å", "on_the_relaxed_bare_face": "each element's outermost atom lies at a depth of 0.0 Å for Te and 1.7 Å for Hf", "note": "The lattice lengths are the unstrained crystal's, and the bare levels the strained film's.", "bare_work_function_eV": 4.57}, "fit": "2 cells of HfTe₅(010) on 2 of Zn₃Mo₂O₉(001), with [100] along [100], in 109.5 Å² and 216 atoms; the film is strained by +3.4% and −3.4% in the plane and +0.5% along its normal", "values": {"electron_barrier_eV": 1.97, "hole_barrier_eV": 2.44, "work_of_separation_J_per_m2": 0.24, "shortest_distance_across_A": 3.04, "interface_dipole_eV": -0.29}, "standard_errors": {"work_of_separation_J_per_m2": 0.04, "electron_barrier_eV": 0.78, "hole_barrier_eV": 0.78, "interface_dipole_eV": 0.24, "shortest_distance_across_A": 0.12}, "definitions": {"electron_barrier_eV": "The substrate's conduction edge less the Fermi level.", "hole_barrier_eV": "The Fermi level less the substrate's valence edge.", "work_of_separation_J_per_m2": "The energy to part the interface into two relaxed slabs, with the film still strained.", "shortest_distance_across_A": "The shortest distance between an atom of the substrate and one of the film.", "interface_dipole_eV": "How far joining raises the film's levels against the substrate's, from where a common vacuum level puts them.", "standard_errors": "Rough allowances for tied endings, a field in a slab, charge in r²SCAN's bands or a semimetal's gap on the k-mesh. They aren't statistical, and leave out the method's own error."}, "search": ["the learned potential PET-MAD, with D3's dispersion, relaxed 48 placings of 3 pairs of endings, and has a work of separation of 0.27 J/m² for this one", "Zn₃Mo₂O₉ ends, before relaxing and in one cell of its face, in Zn₂O₂, O at 1.2 Å, Zn₂O₄ at 1.6 Å, Mo₂O at 2.1 Å", "HfTe₅ ends, before relaxing and in one cell of its face, in Te₂, HfTe at 1.5 Å, Te₂ at 2.1 Å"], "other_endings": ["in the same DFT with Zn₃Mo₂O₉ ending in O, Zn₂O₄ at 0.4 Å, Mo₂O at 0.9 Å, O₂ at 2.4 Å, which ranks 0.01 J/m² behind: electron barrier 2.13 eV, hole barrier 2.28 eV, dipole −0.75 eV and work of separation 0.23 J/m², with a bare ionisation energy of 7.60 eV for Zn₃Mo₂O₉ and Te–Zn nearest across (its joined cell's furthest atom, of Te, moved 0.29 Å)", "in the same DFT with Zn₃Mo₂O₉ ending in O₂, Mo₂O at 1.9 Å, Zn₂O₄ at 2.4 Å, O at 2.8 Å (the cut goes through a plane of O₃, and leaves it partly filled, with O₂), which ranks 0.05 J/m² behind: electron barrier 0.42 eV, hole barrier 3.99 eV, dipole −0.37 eV and work of separation 0.16 J/m², with a bare ionisation energy of 8.92 eV for Zn₃Mo₂O₉ and Te–O nearest across (its joined cell's furthest atom, of O, moved 0.61 Å; less sure, for charge in r²SCAN's own bands)", "another pair of endings ties with the first, in this ranking or in the potential's alone, so its values could have come first"], "bonding": "shortest distance across 3.04 Å (Te–Zn, the film's atom first); contacts within 1.17 times their covalent radii and 0.7 Å of both atoms' shortest: Te–Zn 0.9 per nm² at 3.04 Å", "structure": {"cell_A": [[0.0, 7.721, 0.0], [-14.182, 0.0, 0.0], [0.0, 0.0, 50.4]], "symbols": "O O O Zn O O Zn O Mo Mo O O O O Mo Mo O Zn O O Zn O O O O Zn Zn O O O O Zn O O Zn O Mo Mo O O O O Mo Mo O Zn O O Zn O O O O Zn Zn O O O O Zn O O Zn O Mo Mo O O O O Mo Mo O Zn O O Zn O O O O Zn Zn O O O O Zn O O Zn O Mo Mo O O O O Mo Mo O Zn O O Zn O O O O Zn Zn O O O O Zn O O Zn O Mo Mo O O O O Mo Mo O Zn O O Zn O O O O Zn Zn O O O O Zn O O Zn O Mo Mo O O O O Mo Mo O Zn O O Zn O O O O Zn Zn O Te Te Te Hf Te Te Te Te Hf Te Te Te Te Te Te Hf Te Te Te Te Hf Te Te Te Te Te Te Hf Te Te Te Te Hf Te Te Te Te Te Te Hf Te Te Te Te Hf Te Te Te", "substrate_atoms": 168, "positions_from_the_learned_potential_A": [[-1.77, 0.2, 7.38], [-6.84, 2.4, 7.74], [-3.8, 2.39, 7.73], [-1.77, 2.04, 7.92], [-0.25, 5.53, 7.74], [-3.3, 5.53, 7.73], [-5.32, 5.8, 8.08], [-5.32, 7.71, 7.96], [-1.77, 6.35, 8.18], [-5.32, 1.7, 8.37], [-1.78, 2.27, 9.81], [-5.31, 5.02, 9.83], [-1.78, 6.63, 9.92], [-5.31, 1.82, 10.13], [-1.77, 2.5, 11.54], [-5.32, 5.43, 11.55], [-1.77, 4.22, 11.83], [-1.77, 6.16, 11.81], [-6.75, 6.39, 11.96], [-3.89, 6.39, 11.96], [-5.32, 1.99, 12.08], [-0.33, 1.72, 12.22], [-3.21, 1.73, 12.23], [-5.32, 3.92, 12.45], [-1.77, 7.02, 13.58], [-3.55, 0.07, 13.62], [-7.09, 0.07, 13.62], [-5.32, 0.83, 13.67], [-1.77, 3.94, 14.8], [-6.75, 6.18, 15.11], [-3.89, 6.18, 15.11], [-1.77, 5.86, 15.15], [-0.34, 1.47, 15.27], [-3.21, 1.47, 15.27], [-5.32, 1.77, 15.38], [-5.32, 3.69, 15.55], [-1.77, 2.43, 15.71], [-5.32, 5.43, 15.85], [-1.77, 6.0, 17.08], [-5.32, 1.16, 17.24], [-1.77, 2.8, 17.43], [-5.32, 5.68, 17.59], [-1.77, 6.25, 18.82], [-5.32, 1.53, 18.96], [-1.77, 0.27, 19.11], [-1.77, 2.19, 19.29], [-6.75, 2.49, 19.4], [-3.89, 2.49, 19.4], [-5.32, 5.82, 19.52], [-0.34, 5.5, 19.56], [-3.2, 5.5, 19.56], [-5.32, 0.02, 19.86], [-1.77, 3.13, 21.0], [-3.55, 3.89, 21.04], [-7.09, 3.89, 21.04], [-5.32, 4.66, 21.09], [-1.77, 0.04, 22.22], [-6.75, 2.29, 22.52], [-3.89, 2.29, 22.52], [-1.77, 1.97, 22.56], [-0.34, 5.3, 22.69], [-3.21, 5.3, 22.69], [-5.32, 5.59, 22.8], [-5.32, 7.52, 22.97], [-1.77, 6.25, 23.13], [-5.32, 1.53, 23.27], [-1.77, 2.18, 24.49], [-5.33, 4.89, 24.63], [-1.77, 6.65, 24.83], [-5.33, 1.77, 25.0], [-1.77, 2.4, 26.23], [-5.33, 5.28, 26.34], [-1.77, 4.11, 26.58], [-1.76, 6.03, 26.68], [-6.77, 6.23, 26.77], [-3.9, 6.23, 26.76], [-5.34, 1.9, 26.97], [-0.31, 1.69, 26.94], [-3.23, 1.68, 26.94], [-5.33, 3.81, 27.31], [-1.77, 7.19, 28.18], [-3.57, 0.01, 28.22], [-7.11, 7.72, 28.27], [-5.35, 0.6, 28.41], [-8.86, 0.2, 7.38], [-13.93, 2.4, 7.74], [-10.89, 2.39, 7.73], [-8.87, 2.04, 7.92], [-7.34, 5.53, 7.74], [-10.39, 5.53, 7.73], [-12.41, 5.8, 8.08], [-12.41, 7.71, 7.96], [-8.86, 6.35, 8.18], [-12.41, 1.7, 8.37], [-8.87, 2.27, 9.81], [-12.4, 5.02, 9.83], [-8.87, 6.63, 9.92], [-12.41, 1.82, 10.13], [-8.86, 2.5, 11.54], [-12.41, 5.43, 11.55], [-8.86, 4.22, 11.83], [-8.86, 6.16, 11.81], [-13.84, 6.39, 11.96], [-10.98, 6.39, 11.96], [-12.41, 1.99, 12.08], [-7.42, 1.72, 12.22], [-10.3, 1.73, 12.23], [-12.41, 3.92, 12.45], [-8.86, 7.02, 13.58], [-10.64, 0.07, 13.62], [0.0, 0.07, 13.62], [-12.41, 0.83, 13.67], [-8.86, 3.94, 14.8], [-13.84, 6.18, 15.11], [-10.98, 6.18, 15.11], [-8.86, 5.86, 15.15], [-7.43, 1.47, 15.27], [-10.3, 1.47, 15.27], [-12.41, 1.77, 15.38], [-12.41, 3.69, 15.55], [-8.86, 2.43, 15.71], [-12.41, 5.43, 15.85], [-8.86, 6.0, 17.08], [-12.41, 1.16, 17.24], [-8.86, 2.8, 17.43], [-12.41, 5.68, 17.59], [-8.86, 6.25, 18.82], [-12.41, 1.53, 18.96], [-8.86, 0.27, 19.11], [-8.86, 2.19, 19.29], [-13.84, 2.49, 19.4], [-10.98, 2.49, 19.4], [-12.41, 5.82, 19.52], [-7.43, 5.5, 19.56], [-10.3, 5.5, 19.56], [-12.41, 0.02, 19.86], [-8.86, 3.13, 21.0], [-10.64, 3.89, 21.04], [0.0, 3.89, 21.04], [-12.41, 4.66, 21.09], [-8.86, 0.04, 22.22], [-13.84, 2.29, 22.52], [-10.98, 2.29, 22.52], [-8.86, 1.97, 22.56], [-7.43, 5.3, 22.69], [-10.3, 5.3, 22.69], [-12.41, 5.59, 22.8], [-12.41, 7.52, 22.97], [-8.86, 6.25, 23.13], [-12.41, 1.53, 23.27], [-8.87, 2.2, 24.5], [-12.39, 4.89, 24.63], [-8.87, 6.63, 24.84], [-12.4, 1.77, 25.0], [-8.87, 2.4, 26.23], [-12.39, 5.28, 26.34], [-8.86, 4.1, 26.62], [-8.86, 6.03, 26.72], [-13.82, 6.24, 26.76], [-10.95, 6.24, 26.78], [-12.39, 1.9, 26.97], [-7.43, 1.65, 26.96], [-10.3, 1.64, 26.97], [-12.4, 3.81, 27.3], [-8.86, 7.09, 28.34], [-10.62, 7.72, 28.29], [-14.16, 0.03, 28.23], [-12.38, 0.61, 28.43], [-10.4, 1.75, 43.01], [-7.65, 1.75, 43.02], [-1.96, 3.67, 41.79], [-9.02, 3.68, 41.28], [-4.58, 1.75, 41.03], [-13.45, 1.75, 41.03], [-6.38, 3.68, 39.8], [-11.65, 3.68, 39.8], [-1.93, 1.74, 39.58], [-9.06, 1.75, 39.08], [-0.55, 7.54, 37.85], [-3.31, 7.52, 37.85], [-10.4, 3.67, 35.68], [-7.64, 3.68, 35.7], [-2.1, 1.74, 34.55], [-9.02, 1.74, 33.95], [-4.58, 7.54, 33.73], [-13.44, 7.54, 33.83], [-6.38, 1.74, 32.46], [-11.66, 1.75, 32.54], [-1.92, 7.52, 32.35], [-9.22, 7.54, 31.73], [-0.51, 1.75, 30.68], [-3.26, 1.76, 30.63], [-10.4, 5.61, 43.01], [-7.65, 5.61, 43.02], [-1.96, 7.53, 41.79], [-9.02, 7.54, 41.28], [-4.58, 5.61, 41.03], [-13.45, 5.61, 41.03], [-6.38, 7.54, 39.8], [-11.65, 7.55, 39.8], [-1.93, 5.6, 39.58], [-9.06, 5.61, 39.08], [-0.55, 3.68, 37.85], [-3.31, 3.66, 37.85], [-10.4, 7.53, 35.68], [-7.64, 7.54, 35.7], [-2.12, 5.61, 34.56], [-9.02, 5.61, 33.95], [-4.6, 3.67, 33.74], [-13.43, 3.67, 33.85], [-6.37, 5.61, 32.46], [-11.68, 5.61, 32.54], [-1.92, 3.68, 32.38], [-9.18, 3.67, 31.73], [-0.52, 5.58, 30.67], [-3.28, 5.58, 30.62]], "relaxed_positions_A": [[-1.77, 0.2, 7.38], [-6.84, 2.4, 7.74], [-3.8, 2.39, 7.73], [-1.77, 2.04, 7.92], [-0.25, 5.53, 7.74], [-3.3, 5.53, 7.73], [-5.32, 5.8, 8.08], [-5.32, 7.71, 7.96], [-1.77, 6.35, 8.18], [-5.32, 1.7, 8.37], [-1.78, 2.27, 9.81], [-5.31, 5.02, 9.83], [-1.78, 6.63, 9.92], [-5.31, 1.82, 10.13], [-1.77, 2.5, 11.54], [-5.32, 5.43, 11.55], [-1.77, 4.22, 11.83], [-1.77, 6.16, 11.81], [-6.75, 6.39, 11.96], [-3.89, 6.39, 11.96], [-5.32, 1.99, 12.08], [-0.33, 1.72, 12.22], [-3.21, 1.73, 12.23], [-5.32, 3.92, 12.45], [-1.77, 7.02, 13.58], [-3.55, 0.07, 13.62], [-7.09, 0.07, 13.62], [-5.32, 0.83, 13.67], [-1.77, 3.94, 14.8], [-6.75, 6.18, 15.11], [-3.89, 6.18, 15.11], [-1.77, 5.86, 15.15], [-0.34, 1.47, 15.27], [-3.21, 1.47, 15.27], [-5.32, 1.77, 15.38], [-5.32, 3.69, 15.55], [-1.77, 2.43, 15.71], [-5.32, 5.43, 15.85], [-1.77, 6.0, 17.08], [-5.32, 1.16, 17.24], [-1.77, 2.8, 17.43], [-5.32, 5.68, 17.59], [-1.77, 6.25, 18.82], [-5.32, 1.53, 18.96], [-1.77, 0.27, 19.11], [-1.77, 2.19, 19.29], [-6.75, 2.49, 19.4], [-3.89, 2.49, 19.4], [-5.32, 5.82, 19.52], [-0.34, 5.5, 19.56], [-3.2, 5.5, 19.56], [-5.32, 0.02, 19.86], [-1.77, 3.13, 21.0], [-3.55, 3.89, 21.04], [-7.09, 3.89, 21.04], [-5.32, 4.66, 21.09], [-1.77, 0.04, 22.22], [-6.75, 2.29, 22.52], [-3.89, 2.29, 22.52], [-1.77, 1.97, 22.56], [-0.34, 5.3, 22.69], [-3.21, 5.3, 22.69], [-5.32, 5.59, 22.8], [-5.32, 7.52, 22.97], [-1.77, 6.25, 23.13], [-5.32, 1.53, 23.27], [-1.78, 2.19, 24.48], [-5.34, 4.88, 24.63], [-1.77, 6.65, 24.84], [-5.33, 1.78, 25.0], [-1.78, 2.4, 26.22], [-5.34, 5.27, 26.34], [-1.78, 4.11, 26.59], [-1.77, 6.03, 26.68], [-6.77, 6.23, 26.77], [-3.91, 6.24, 26.75], [-5.35, 1.89, 26.97], [-0.33, 1.67, 26.93], [-3.23, 1.66, 26.93], [-5.32, 3.8, 27.31], [-1.78, 7.16, 28.21], [-3.57, 0.01, 28.21], [-7.12, 7.72, 28.27], [-5.36, 0.59, 28.42], [-8.86, 0.2, 7.38], [-13.93, 2.4, 7.74], [-10.89, 2.39, 7.73], [-8.87, 2.04, 7.92], [-7.34, 5.53, 7.74], [-10.39, 5.53, 7.73], [-12.41, 5.8, 8.08], [-12.41, 7.71, 7.96], [-8.86, 6.35, 8.18], [-12.41, 1.7, 8.37], [-8.87, 2.27, 9.81], [-12.4, 5.02, 9.83], [-8.87, 6.63, 9.92], [-12.41, 1.82, 10.13], [-8.86, 2.5, 11.54], [-12.41, 5.43, 11.55], [-8.86, 4.22, 11.83], [-8.86, 6.16, 11.81], [-13.84, 6.39, 11.96], [-10.98, 6.39, 11.96], [-12.41, 1.99, 12.08], [-7.42, 1.72, 12.22], [-10.3, 1.73, 12.23], [-12.41, 3.92, 12.45], [-8.86, 7.02, 13.58], [-10.64, 0.07, 13.62], [0.0, 0.07, 13.62], [-12.41, 0.83, 13.67], [-8.86, 3.94, 14.8], [-13.84, 6.18, 15.11], [-10.98, 6.18, 15.11], [-8.86, 5.86, 15.15], [-7.43, 1.47, 15.27], [-10.3, 1.47, 15.27], [-12.41, 1.77, 15.38], [-12.41, 3.69, 15.55], [-8.86, 2.43, 15.71], [-12.41, 5.43, 15.85], [-8.86, 6.0, 17.08], [-12.41, 1.16, 17.24], [-8.86, 2.8, 17.43], [-12.41, 5.68, 17.59], [-8.86, 6.25, 18.82], [-12.41, 1.53, 18.96], [-8.86, 0.27, 19.11], [-8.86, 2.19, 19.29], [-13.84, 2.49, 19.4], [-10.98, 2.49, 19.4], [-12.41, 5.82, 19.52], [-7.43, 5.5, 19.56], [-10.3, 5.5, 19.56], [-12.41, 0.02, 19.86], [-8.86, 3.13, 21.0], [-10.64, 3.89, 21.04], [0.0, 3.89, 21.04], [-12.41, 4.66, 21.09], [-8.86, 0.04, 22.22], [-13.84, 2.29, 22.52], [-10.98, 2.29, 22.52], [-8.86, 1.97, 22.56], [-7.43, 5.3, 22.69], [-10.3, 5.3, 22.69], [-12.41, 5.59, 22.8], [-12.41, 7.52, 22.97], [-8.86, 6.25, 23.13], [-12.41, 1.53, 23.27], [-8.87, 2.14, 24.49], [-12.4, 4.89, 24.63], [-8.87, 6.63, 24.84], [-12.4, 1.79, 25.0], [-8.87, 2.39, 26.22], [-12.4, 5.28, 26.35], [-8.88, 4.11, 26.56], [-8.87, 6.04, 26.72], [-13.82, 6.24, 26.76], [-10.97, 6.24, 26.78], [-12.39, 1.89, 26.97], [-7.44, 1.65, 26.96], [-10.3, 1.65, 26.97], [-12.41, 3.8, 27.3], [-8.87, 7.08, 28.36], [-10.63, 7.72, 28.28], [-14.17, 0.03, 28.22], [-12.39, 0.6, 28.44], [-10.4, 1.77, 43.09], [-7.65, 1.77, 43.09], [-1.96, 3.69, 41.87], [-9.02, 3.7, 41.36], [-4.58, 1.77, 41.11], [-13.45, 1.77, 41.1], [-6.38, 3.7, 39.87], [-11.65, 3.7, 39.88], [-1.93, 1.76, 39.66], [-9.06, 1.77, 39.16], [-0.55, 7.56, 37.93], [-3.31, 7.54, 37.93], [-10.41, 3.69, 35.76], [-7.64, 3.7, 35.77], [-1.94, 1.76, 34.58], [-9.02, 1.77, 34.05], [-4.59, 7.56, 33.8], [-13.46, 7.55, 33.83], [-6.4, 1.76, 32.57], [-11.65, 1.76, 32.59], [-1.92, 7.55, 32.37], [-9.04, 7.56, 31.81], [-0.52, 1.78, 30.69], [-3.28, 1.79, 30.66], [-10.4, 5.63, 43.09], [-7.65, 5.63, 43.09], [-1.96, 7.55, 41.87], [-9.02, 7.56, 41.36], [-4.58, 5.63, 41.11], [-13.45, 5.63, 41.1], [-6.38, 7.56, 39.87], [-11.65, 7.56, 39.88], [-1.93, 5.62, 39.66], [-9.06, 5.63, 39.16], [-0.55, 3.7, 37.93], [-3.31, 3.68, 37.93], [-10.41, 7.55, 35.76], [-7.64, 7.56, 35.77], [-1.95, 5.63, 34.59], [-9.02, 5.63, 34.05], [-4.6, 3.69, 33.81], [-13.45, 3.69, 33.84], [-6.39, 5.62, 32.57], [-11.66, 5.62, 32.59], [-1.92, 3.7, 32.41], [-9.04, 3.69, 31.81], [-0.53, 5.6, 30.69], [-3.29, 5.6, 30.67]], "largest_force_eV_per_A": 0.032}, "notes_on_the_results": {"warnings": ["HfTe₅ has few states at its Fermi level, which its faces, strain or doping can therefore move, and it's calculated without spin–orbit coupling. On this k-mesh its slab shows a gap of 0.15 eV, within which that level is unsure, and the standard errors allow half of it."]}, "run_times": ["structure search with the learned potential PET-MAD and D3 (216 atoms): 785 s on 16 vCPUs (AMD EPYC).", "r²SCAN+rVV10 potentials and edges of a bulk crystal in our DFT code (28 atoms): 9 s on 16 vCPUs (AMD EPYC).", "HSE06 band edges of a bulk crystal in our DFT code (28 atoms): 12 s on 60 vCPUs (AMD EPYC).", "r²SCAN+rVV10 relaxation of a slab in our DFT code, 7 runs (48 to 216 atoms): 75 to 985 s each on 16 vCPUs (AMD EPYC, Intel Xeon).", "r²SCAN+rVV10 single point of a slab in our DFT code, 7 runs (48 to 216 atoms): 71 to 586 s each on 16 vCPUs (AMD EPYC, Intel Xeon)."]}